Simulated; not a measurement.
{"material": "amorphous As₂₁Se₇₉", "family": "chalcogenide glasses", "design": {"Ge": 0, "As": 21, "Sb": 0, "Si": 0, "Ga": 0, "chalcogens": {"Se": 100}}, "nominal_atomic_percent": {"As": 21, "Se": 79.0}, "method": "One small cell of this glass, which a learned potential quenched from the melt. r²SCAN-D3 in the DFT code relaxed the atoms without spin, in a cell whose volume the potential had set, and HSE06 was run on the result. A gap lies between a cell's highest filled and lowest empty levels at Γ. The gap without tail states leaves about four orbitals per hundred atoms out of each band. The formation energy is from the elements' crystals, with no correction. The quench is many orders of magnitude faster than any real melt's, and the glass has no hydrogen or pores, so a deposited film may be denser or lighter. This composition may crystallise or unmix when it is really melted. In tests r²SCAN-D3 lowered the potential's resting cells by 20 to 75 meV/atom, so the potential's structures are approximate.", "check_against_measurements": "None of these values has been checked against measurements.", "atoms_in_the_cell": {"As": 16, "Se": 62}, "shows_crystalline_order": false, "formation_energy_ev_per_atom": 0.032, "r2scan_gap_ev": 0.533, "r2scan_gap_without_tail_states_ev": 1.651, "hse06_gap_ev": 0.923, "hse06_gap_without_tail_states_ev": 2.194, "relaxation": {"converged": true, "steps": 31, "energy_change_ev": -3.889, "largest_force_left_ev_per_angstrom": 0.035}, "structure_from_the_learned_potential": {"cubic_cell_side_angstrom": 13.44, "positions_angstrom": {"As": [[6.342, 2.377, 9.496], [7.431, 6.524, 11.033], [11.961, 9.107, 10.908], [12.425, 11.599, 4.4], [2.145, 7.773, 5.601], [5.972, 1.251, 6.032], [13.084, 2.052, 11.342], [9.177, 13.337, 3.546], [3.061, 9.66, 2.942], [6.859, 4.642, 4.912], [1.762, 12.455, 12.116], [1.088, 2.759, 7.64], [4.589, 12.779, 3.205], [1.354, 5.237, 11.563], [9.628, 4.128, 9.503], [12.717, 9.134, 7.333]], "Se": [[8.571, 2.148, 8.64], [10.782, 1.33, 11.745], [9.138, 11.564, 12.451], [2.701, 3.22, 11.042], [2.393, 13.233, 9.898], [9.809, 7.514, 5.719], [2.295, 10.135, 5.42], [8.586, 11.87, 8.848], [11.975, 2.083, 2.005], [1.057, 10.388, 1.762], [0.588, 8.578, 12.115], [9.344, 8.13, 2.037], [8.683, 3.436, 1.969], [6.149, 6.757, 5.858], [8.011, 5.78, 8.801], [7.79, 12.116, 5.196], [1.966, 4.186, 5.828], [13.167, 7.456, 5.684], [5.022, 6.261, 10.902], [0.698, 12.399, 2.882], [5.587, 0.448, 8.271], [2.422, 5.668, 0.274], [0.267, 0.241, 9.082], [5.312, 12.827, 11.41], [10.58, 11.545, 2.809], [12.057, 7.58, 9.069], [4.616, 7.351, 8.862], [0.056, 4.247, 4.471], [2.286, 7.613, 8.953], [10.4, 0.3, 6.51], [3.831, 13.084, 13.202], [5.846, 7.925, 1.185], [7.713, 8.168, 4.841], [5.236, 3.564, 6.308], [6.115, 11.019, 3.993], [11.354, 8.305, 0.827], [7.754, 9.246, 0.696], [13.143, 4.426, 8.697], [10.714, 7.468, 12.17], [11.282, 12.526, 12.208], [12.43, 0.384, 5.376], [3.07, 3.538, 8.764], [7.819, 13.183, 1.545], [6.657, 1.294, 11.673], [10.601, 3.473, 3.329], [4.114, 9.299, 0.535], [3.42, 3.561, 0.558], [0.657, 0.879, 13.203], [5.678, 5.03, 2.802], [0.654, 2.646, 2.836], [3.825, 3.622, 2.894], [11.118, 4.175, 7.553], [10.837, 12.389, 8.408], [2.447, 7.36, 3.224], [12.859, 4.2, 12.515], [7.563, 4.396, 12.197], [8.849, 10.24, 10.497], [3.88, 0.283, 5.297], [9.415, 4.783, 0.169], [2.096, 9.392, 10.514], [6.12, 1.103, 2.461], [10.443, 9.612, 6.551]]}}, "structure_relaxed_by_dft": {"cubic_cell_side_angstrom": 13.44, "positions_angstrom": {"As": [[6.122, 2.791, 9.476], [7.988, 6.922, 11.563], [12.566, 8.901, 11.143], [12.877, 11.084, 4.163], [1.731, 8.329, 5.495], [5.899, 1.661, 5.922], [13.073, 1.448, 11.62], [9.149, 12.949, 3.881], [3.038, 9.774, 2.526], [6.114, 5.083, 4.583], [2.122, 12.377, 12.088], [0.689, 2.714, 6.969], [4.488, 12.851, 3.262], [1.219, 4.898, 11.099], [9.687, 4.433, 9.381], [12.29, 9.321, 7.573]], "Se": [[8.228, 2.886, 8.305], [11.06, 0.747, 12.737], [9.547, 10.857, 12.567], [2.348, 2.888, 10.418], [2.486, 13.195, 9.792], [9.462, 7.506, 5.86], [1.983, 10.65, 5.546], [8.64, 12.131, 9.215], [11.258, 1.825, 3.356], [1.293, 11.078, 1.292], [1.489, 8.719, 11.9], [9.212, 7.383, 1.678], [8.275, 3.391, 1.892], [5.742, 7.219, 5.651], [8.668, 6.646, 9.257], [7.414, 12.16, 5.488], [1.755, 3.876, 5.075], [12.717, 8.044, 5.609], [5.599, 6.546, 11.334], [0.613, 12.747, 2.788], [5.564, 0.842, 8.191], [2.566, 5.491, 12.999], [0.172, 13.276, 9.688], [5.962, 12.793, 11.421], [10.432, 10.998, 3.467], [12.663, 7.518, 9.218], [5.353, 6.977, 8.983], [13.344, 4.755, 3.954], [3.027, 7.221, 8.924], [10.992, 0.267, 6.584], [4.333, 12.478, 13.076], [5.84, 7.779, 1.605], [7.635, 8.213, 4.624], [5.001, 3.901, 6.334], [5.834, 11.078, 4.199], [11.376, 7.838, 1.097], [7.742, 9.282, 1.358], [13.048, 4.657, 7.847], [11.66, 7.005, 12.315], [11.553, 11.922, 13.12], [12.969, 12.34, 6.232], [2.629, 3.535, 8.181], [7.911, 12.836, 1.83], [6.74, 1.563, 11.546], [9.594, 3.449, 3.791], [4.06, 8.797, 0.496], [4.175, 3.816, 13.423], [1.453, 1.077, 13.07], [4.152, 5.449, 3.196], [12.817, 3.236, 2.265], [3.646, 3.364, 2.211], [10.79, 4.544, 7.223], [10.544, 0.044, 8.861], [1.698, 7.885, 3.06], [12.599, 3.789, 11.832], [7.85, 4.596, 12.221], [9.501, 10.223, 10.268], [3.83, 0.661, 5.182], [9.734, 4.01, 0.084], [2.544, 9.328, 9.911], [6.235, 0.922, 2.421], [9.909, 9.448, 7.183]]}}, "run_times": ["a learned potential's quench at 0.5 K/ps in LAMMPS, 4 melts to a run, 4 runs (400 atoms): 4,523 to 4,717 s each on 4 vCPUs (AMD EPYC).", "a learned potential's quench of 6 small cells in LAMMPS (78 atoms): 304 s on 4 vCPUs (Intel Xeon).", "r²SCAN-D3 relaxation, 6 runs (77 to 83 atoms): 181 to 950 s each on 16 vCPUs (AMD EPYC, Intel Xeon).", "r²SCAN-D3 single point, 6 runs (77 to 83 atoms): 9 to 24 s each on 16 vCPUs (AMD EPYC, Intel Xeon).", "HSE06 single point, 6 runs (77 to 83 atoms): 30 to 49 s each on 16 vCPUs (AMD EPYC, Intel Xeon)."]}